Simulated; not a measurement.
{"property": "wetting of a surface by a metal: the energies of its first pseudomorphic layers", "metal": "Mo", "substrate": "bare cubic TaN(100)", "series": ["Whole layers on bare cubic TaN(100), by the metal", "Whole layers of Mo, by the substrate"], "slab": "The slab was cut from the bulk crystal, with 3 atomic layers. The lowest is held at the bulk's places. Its cell has 6 atoms. Real cubic TaN has vacancies. A wider cell of this perfect, thin slab distorts, and gains about 0.17 eV for each top Ta, which this cell can't. It's soft, so the methods can differ widely on it. ", "method": "Plane-wave PAW DFT, with a dipole correction, a 15×15 k-mesh and 0.15 eV of Gaussian smearing, from which the energies are extrapolated to none. r²SCAN+rVV10 (cutoff 510 eV) chose the structures. PBEsol (510 eV), rev-vdW-DF2 (510 eV) and RPBE (510 eV) relaxed those again wherever they give a value, with no wider search. All are on r²SCAN+rVV10's lattice. In the DFT code each final energy had a search for lower electronic states with collinear spins, which doesn't try every magnetic order. There is no spin–orbit, zero-point or thermal term, and no vibrations were calculated. The free atom is in each method's lowest state, which needn't be the real atom's.", "search": "Each layer has one atom in the face's smallest cell. It was relaxed from several symmetric places on each of the lowest stacks so far. Each method then relaxed the best again from a shifted start with no symmetry, while the other places may be saddles. Each unslid stack that led in a method was also begun with the slab's free planes slid, with and without the buckling that goes with that, and the other methods also began from the lowest unslid stack. The face's smallest cell allows nothing with a longer period, such as a slightly denser or looser layer, a dislocation, a ripple, or an alloy or antiferromagnetic order within a layer, any of which could lie lower. The clean face is unreconstructed too, which favours wetting where the real one reconstructs.", "definitions": "A layer's energy is the best stack's with it less the best without it, for each atom, over the unstrained bulk metal. If the first is negative, a whole layer is lower than large islands on this bare surface, so the metal wets it in equilibrium. If it's positive, this pseudomorphic layer alone doesn't wet.", "known_errors": "This method missed our own mark against measurements. In r²SCAN+rVV10 the first layer's sign gave the observed growth in 29 of 35 pairs, and wrongly said 'wets' in 1 and 'does not wet' in 5, while guessing that metals alone are wetted gets 29. Most of the latter misses are cobalt's. Real growth needn't be in equilibrium, and no nitride or carbide was among those pairs. On twelve of their own faces, metals' layers, which should be zero, were within 0.04 eV of it (about 1% of their cohesive energies). The smallest cell can hold a layer that isn't stable. ", "doubts": ["Some of these results are doubtful; see the notes after them."], "layers'_energies_over_the_bulk_metal_eV": {"layer 1": {"r²SCAN+rVV10": 1.13, "PBEsol": 1.28, "rev-vdW-DF2": 1.2, "RPBE": 1.21}, "layer 2": {"r²SCAN+rVV10": -0.5, "PBEsol": -0.41, "rev-vdW-DF2": -0.46, "RPBE": -0.56}, "layer 3": {"r²SCAN+rVV10": 0.14, "PBEsol": 0.06, "rev-vdW-DF2": 0.12, "RPBE": 0.2}}, "agreement_on_the_sign": {"layer 1": "all 4 methods agree", "layer 2": "all 4 methods agree", "layer 3": "all 4 methods agree"}, "first_layer's_change_of_the_surface_energy_J_per_m2": {"r²SCAN+rVV10": 1.89, "PBEsol": 2.13, "rev-vdW-DF2": 1.99, "RPBE": 2.02}, "first_layer's_binding_against_free_atoms_eV": {"r²SCAN+rVV10": 4.85, "PBEsol": 5.84, "rev-vdW-DF2": 5.56, "RPBE": 4.44}, "free_atom's_unpaired_electrons": {"r²SCAN+rVV10": 6.0, "PBEsol": 6.0, "rev-vdW-DF2": 6.0, "RPBE": 6.0}, "bulk_metal_cohesive_energy_eV": {"r²SCAN+rVV10": 5.99, "PBEsol": 7.12, "rev-vdW-DF2": 6.76, "RPBE": 5.65}, "in_r²SCAN+rVV10": {"surface_cell_ang": [[3.102, 0.0], [0.0, 3.102]], "bulk_metal": "bcc, with a = 3.143 Å", "principal_strains_of_the_layers_percent": {"against its own bcc (100)": [-1.3, -1.3]}, "clean_slab": {"work_function_eV": 3.38}, "with 1 layer": {"neighbours_beneath_from_the_first_layer_up": ["1 N at 2.08 Å, and straight above N at a depth of 2.08 Å"], "bader_charges_from_the_first_layer_up_e": [0.07], "Hirshfeld_moments_from_the_first_layer_up_muB": [0.75], "top_layer's_d_band_centre_within_-10_to_8_eV_of_the_Fermi_level_eV": 0.03, "work_function_eV": 4.04, "atoms_ang": ["Ta 0.000 0.000 2.000", "N 1.551 1.551 2.000", "N 0.375 0.375 4.362", "Ta 1.915 1.915 4.095", "Ta 0.361 0.361 6.645", "N 1.916 1.916 6.324", "Mo 1.950 1.950 8.407"]}, "with 2 layers": {"neighbours_beneath_from_the_first_layer_up": ["1 N at 2.19 Å, and straight above N at a depth of 2.19 Å", "4 Mo at 2.60 Å, and straight above Ta at a depth of 3.27 Å"], "bader_charges_from_the_first_layer_up_e": [0.06, -0.04], "Hirshfeld_moments_from_the_first_layer_up_muB": [0.0, 0.0], "top_layer's_d_band_centre_within_-10_to_8_eV_of_the_Fermi_level_eV": 0.03, "work_function_eV": 4.01, "atoms_ang": ["Ta 0.000 0.000 2.000", "N 1.551 1.551 2.000", "N 0.412 0.412 4.494", "Ta 1.954 1.954 4.120", "Ta 0.390 0.390 6.713", "N 1.946 1.946 6.397", "Mo 1.951 1.951 8.587", "Mo 3.504 3.504 9.983"]}, "with 3 layers": {"neighbours_beneath_from_the_first_layer_up": ["1 N at 2.16 Å, and straight above N at a depth of 2.16 Å", "4 Mo at 2.70 Å, and straight above Ta at a depth of 3.41 Å", "3 Mo at 2.63 Å, 1 Mo at 2.64 Å and 1 Mo at 3.03 Å, and straight above Mo at a depth of 3.03 Å"], "bader_charges_from_the_first_layer_up_e": [0.08, 0.1, -0.1], "Hirshfeld_moments_from_the_first_layer_up_muB": [0.14, -0.13, 0.75], "top_layer's_d_band_centre_within_-10_to_8_eV_of_the_Fermi_level_eV": -0.06, "work_function_eV": 3.95, "atoms_ang": ["Ta 0.000 0.000 2.000", "N 1.551 1.551 2.000", "N 0.399 0.399 4.432", "Ta 1.941 1.941 4.106", "Ta 0.385 0.385 6.682", "N 1.942 1.942 6.360", "Mo 1.947 1.947 8.518", "Mo 3.498 3.498 10.090", "Mo 5.046 5.046 11.544"]}}, "notes_on_the_results": {"doubts": ["With the stack of 1, a layer moved from r²SCAN+rVV10's structure by 0.5 Å in PBEsol and 0.5 Å in rev-vdW-DF2, so that energy is of another structure, which also affects any that is counted from it.", "With the stack of 2, a layer moved from r²SCAN+rVV10's structure by 0.6 Å in PBEsol, so that energy is of another structure, which also affects any that is counted from it.", "With the stack of 3, a layer moved from r²SCAN+rVV10's structure by 0.6 Å in PBEsol and 0.6 Å in rev-vdW-DF2, so that energy is of another structure, which also affects any that is counted from it.", "Under the stack of 1 an atom of the substrate moved by 0.6 Å in r²SCAN+rVV10 and 0.8 Å in RPBE, so the energy there includes a change of the substrate itself.", "Under the stack of 2 an atom of the substrate moved by 0.7 Å in r²SCAN+rVV10, 0.8 Å in rev-vdW-DF2 and 0.8 Å in RPBE, so the energy there includes a change of the substrate itself.", "Under the stack of 3 an atom of the substrate moved by 0.7 Å in r²SCAN+rVV10 and 0.8 Å in RPBE, so the energy there includes a change of the substrate itself."]}, "run_times": ["r²SCAN+rVV10 relaxation of a clean slab (6 atoms): 105 s on 16 vCPUs (AMD EPYC).", "r²SCAN+rVV10 relaxation of whole layers, with the search for lower states, in the DFT code, 23 runs (7 to 9 atoms): 114 to 1,715 s each on 8 vCPUs (AMD EPYC, Intel Xeon).", "r²SCAN+rVV10 relaxation of whole layers from a shifted start, with no symmetry, in the DFT code, 7 runs (7 to 9 atoms): 139 to 583 s each on 8 vCPUs (AMD EPYC, Intel Xeon).", "PBEsol relaxation of a clean slab, 2 runs (6 atoms): 7 to 44 s each on 16 vCPUs (AMD EPYC).", "PBEsol relaxation of whole layers, with the search for lower states, in the DFT code, 16 runs (7 to 9 atoms): 52 to 400 s each on 8 vCPUs (AMD EPYC, Intel Xeon).", "PBEsol relaxation of whole layers from a shifted start, with no symmetry, in the DFT code, 6 runs (7 to 9 atoms): 34 to 266 s each on 8 vCPUs (AMD EPYC, Intel Xeon).", "rev-vdW-DF2 relaxation of a clean slab, 2 runs (6 atoms): 9 to 40 s each on 16 vCPUs (AMD EPYC).", "rev-vdW-DF2 relaxation of whole layers, with the search for lower states, in the DFT code, 14 runs (7 to 9 atoms): 57 to 495 s each on 8 vCPUs (AMD EPYC, Intel Xeon).", "rev-vdW-DF2 relaxation of whole layers from a shifted start, with no symmetry, in the DFT code, 6 runs (7 to 9 atoms): 46 to 259 s each on 8 vCPUs (AMD EPYC, Intel Xeon).", "RPBE relaxation of a clean slab, 2 runs (6 atoms): 10 to 50 s each on 16 vCPUs (AMD EPYC).", "RPBE relaxation of whole layers, with the search for lower states, in the DFT code, 12 runs (7 to 9 atoms): 52 to 379 s each on 8 vCPUs (AMD EPYC, Intel Xeon).", "RPBE relaxation of whole layers from a shifted start, with no symmetry, in the DFT code, 6 runs (7 to 9 atoms): 31 to 149 s each on 8 vCPUs (AMD EPYC, Intel Xeon).", "r²SCAN+rVV10 single point of a clean slab, with the search for lower states, in the DFT code (6 atoms): 117 s on 16 vCPUs (AMD EPYC).", "r²SCAN+rVV10 states of a free atom in the DFT code (1 atoms): 32 s on 8 vCPUs (AMD EPYC).", "r²SCAN+rVV10 relaxation of a bulk metal in the DFT code (1 atoms): 11 s on 8 vCPUs (AMD EPYC).", "PBEsol single point of a clean slab, with the search for lower states, in the DFT code (6 atoms): 31 s on 16 vCPUs (AMD EPYC).", "PBEsol states of a free atom in the DFT code (1 atoms): 13 s on 8 vCPUs (AMD EPYC).", "PBEsol relaxation of a bulk metal in the DFT code (1 atoms): 8 s on 8 vCPUs (AMD EPYC).", "rev-vdW-DF2 single point of a clean slab, with the search for lower states, in the DFT code (6 atoms): 46 s on 16 vCPUs (AMD EPYC).", "rev-vdW-DF2 states of a free atom in the DFT code (1 atoms): 24 s on 8 vCPUs (AMD EPYC).", "rev-vdW-DF2 relaxation of a bulk metal in the DFT code (1 atoms): 8 s on 8 vCPUs (AMD EPYC).", "RPBE single point of a clean slab, with the search for lower states, in the DFT code (6 atoms): 33 s on 16 vCPUs (AMD EPYC).", "RPBE states of a free atom in the DFT code (1 atoms): 12 s on 8 vCPUs (AMD EPYC).", "RPBE relaxation of a bulk metal in the DFT code (1 atoms): 7 s on 8 vCPUs (AMD EPYC)."]}